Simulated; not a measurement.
{"reaction": "IrCp(CO)2 + AlCl3 → IrCl(CO)2 + AlCpCl2", "what": "Exchange of ligands in the gas: Cp on Ir changes places with Cl on the Al of AlCl3.", "abbreviations": {"Cp": "cyclopentadienyl, C5H5"}, "about": "One reaction of two uncharged molecules in the gas. The first is a precursor for atomic layer or chemical vapour deposition, a fragment of one or the product of its earlier exchanges, and the other a co-reactant, etchant, by-product or radical that it may meet. Such reactions run where doses overlap, and are only analogues of those on a surface. The reaction was listed by rule, so the same pair may react faster in another way, and its molecules may never have been made. Each is taken as a monomer, though some, such as BH3 and many of Al's, dimerise. Formulas show which atoms are joined, and no multiple bonds.", "method": {"program": "PySCF 2.15.1, in Gaussian basis sets with density fitting. Elements beyond Kr have scalar-relativistic core potentials, and lighter ones no relativity.", "search": "The learned potential OrbMol-v2 searched each molecule's shapes, conformers and spins. It sought the path from random guesses with the bonds half made, and by drawing the free molecules together, and followed each saddle down on both sides. Isomers of one complex are taken to interconvert freely.", "structures": "The lowest few forms of each molecule and the lowest path's saddles were relaxed in ωB97X-D3(BJ), in def2-TZVP with def2-SVP on C and H. So were that path's intermediates, and the reactants' complex and the deepest one where the potential binds them by over 34 kJ/mol, in one whole spin. That functional also gave the harmonic vibrations (by finite differences), the dipoles, the Mayer bond orders and the Hirshfeld charges, whose free atoms are spherical, spin-restricted Hartree–Fock ones.", "energies": "Single points on those structures in def2-TZVPD, with no counterpoise correction. ωB97M-V is the main method, and each molecule has the spin that is lowest in it. Open shells are unrestricted, and so is a singlet saddle, pair's complex or molecule with a partly filled d shell, where ωB97X-D3(BJ) finds that lower. Those states were tested for stability only in that functional, from which the others start. The d⁰ molecules of Cr, Ru and Os were tested too, unless a doubt says otherwise, but are taken as open shells only where all four functionals prefer that by 8 kJ/mol or more, since exact exchange favours it. Other singlet molecules are restricted and untested. r²SCAN has no exact exchange, and usually puts barriers too low. Spin–orbit coupling is left out, but for the levels of free O, OH and halogen atoms, which are from separate first-order PBE0 runs in our DFT code.", "CCSD(T)": "On restricted Hartree–Fock orbitals with a frozen core, in def2-TZVPP, plus MP2's change on going to def2-QZVPP. It isn't extrapolated to a complete basis. Transition metals' outer s and p shells, and the d shells of Ga to Br and In to I, are correlated in these valence bases with no counterpoise correction, which overbinds their saddles and complexes (by up to 26 kJ/mol, or 39%, in a few tests in MP2).", "thermal_terms": "Ideal gases at 1 bar, of rigid rotors with unscaled harmonic vibrations, each in one conformer. The entropy of modes under about 100 cm⁻¹ is damped by Grimme's formula. All the methods share these terms.", "rates": "Transition-state theory from the free reactants over each saddle, with Eckart's tunnelling. That is in series with their meeting, as hard spheres 5 Å across, and with the products' parting, by detailed balance with such a meeting (or for a single product, with its falling apart at kT/h). They're forward rates, in the limit of high pressure, with any complex in a steady state. An error of 10 kJ/mol changes one eightfold at 300 °C. The shared entropies' error can be tenfold too, and isn't in the spread."}, "known_errors": ["Against measurements on small molecules, ωB97M-V missed three of our five marks. Its reaction enthalpies are off by 7 kJ/mol on average (8%) in 27 cases with no transition metal, which passed, and by 20 (24%) in 14 with one, which missed. Its 16 rates of abstraction are off threefold on average, which passed. Its 12 other rates are off twentyfold, and their changes between like cases by 106%, which missed. The worst are its only two of transition metals: Ti(NMe2)4 with NH3 is ten million times too slow, for no known reason, and Fe(CO)4 with H2, which changes spin, 20,000 times too fast. Its 20 activation energies are off by 7 kJ/mol (42%), which missed. In that order CCSD(T), which lacks that Ti case, is off by 6%, 16%, elevenfold, eightfold and 21%. Four more cases have no calculated rate. Nearly all the rates are of silanes and germanes, and none is of Mo, W, Ru, Rh or Ir, nor of an exchange between centres, a silylation, an addition to an oxo or a transfer of O.", "In 47 random cases with a rate, most of them small, a separate search from other random starts gave one over ten times higher in 1 (2%), by 300,000 times, and over ten times lower in 2.", "DFT refines only the potential's lowest saddle for a stage, unless that fails. "], "molecules": {"IrCp(CO)2": {"spin": "singlet", "reacting_bonds": ["Ir–C 2.24 Å, order 0.39; summed over that group's 5 donor atoms, 1.81"], "charges_e": ["Ir +0.04"], "dipole_D": 3.57, "symmetry_number": 1}, "AlCl3": {"spin": "singlet", "reacting_bonds": ["Al–Cl 2.07 Å, order 1.27"], "charges_e": ["Al +0.54"], "dipole_D": 0.0, "symmetry_number": 6}, "IrCl(CO)2": {"spin": "singlet", "reacting_bonds": ["Ir–Cl 2.23 Å, order 0.98"], "charges_e": ["Ir +0.11"], "dipole_D": 1.59, "symmetry_number": 2}, "AlCpCl2": {"spin": "singlet", "reacting_bonds": ["Al–C 2.19 Å, order 0.47; summed over that group's 5 donor atoms, 2.18"], "charges_e": ["Al +0.46"], "dipole_D": 4.17, "symmetry_number": 1}}, "reaction_enthalpy_at_298_K_kJ_mol": {"ωB97M-V": 155.7, "PW6B95-D3(BJ)": 140.3, "PBE0-D3(BJ)": 141.5, "r²SCAN-D4": 134.9, "CCSD(T)": 171.1, "range": "36.2 kJ/mol, 24% of their mean size", "signs": "agree"}, "of_which_zero_point_kJ_mol": -1.1, "ωB97M-V_reaction_free_energy_at_1_bar_kJ_mol": {"100 °C": 144.8, "200 °C": 142.0, "300 °C": 139.3, "400 °C": 136.6}, "rates": {"°C": [100, 200, 300, 400], "log10_rate_constant_cm3_per_molecule_and_s": {"ωB97M-V": [-29.9, -25.3, -22.3, -20.1], "PW6B95-D3(BJ)": [-27.8, -23.6, -20.9, -19.0], "PBE0-D3(BJ)": [-27.9, -23.7, -19.0], "r²SCAN-D4": [-27.0, -23.0, -20.4, -18.6]}, "ωB97M-V_log10_chance_per_collision": [-20.3, -15.7, -12.7, -10.6], "ωB97M-V_limited_at_300_°C_by": "the products' parting, so this is only a ceiling, and the need to line up can make the real rate far lower", "ωB97M-V_tunnelling_factor_at_the_highest_saddle": [1.0, 1.0, 1.0, 1.0]}, "doubts": ["Some of these results are doubtful; see the notes after them."], "notes_on_the_results": {"doubts": ["A stage of the singlet path has no saddle in DFT, and its rate takes that stage to be no bottleneck.", "At 100 °C and 1 bar a complex's free energy in ωB97M-V is 62 kJ/mol under both the free reactants' and the products'. So once collisions have cooled it the pair can be held there, and the products may come far more slowly than this rate, which counts only free reactants."]}, "run_times": ["search over shapes, conformers and spins, with the learned potential OrbMol-v2, 4 runs (4 to 15 atoms): 13 to 77 s each on 4 vCPUs (AMD EPYC).", "ωB97X-D3(BJ) relaxations and vibrations, and single points in four functionals, in PySCF, 2 runs (13 to 15 atoms): 547 to 1,219 s each on 8 vCPUs (AMD EPYC, Intel Xeon).", "ωB97X-D3(BJ) relaxations and vibrations, and single points in four functionals, in PySCF (4 atoms): 68 s on 4 vCPUs (AMD EPYC).", "ωB97X-D3(BJ) relaxations and vibrations, and single points in four functionals, in PySCF (6 atoms): 1,696 s on 16 vCPUs (AMD EPYC).", "search for a reaction's path, with the learned potential OrbMol-v2 (19 atoms): 327 s on 16 vCPUs (Intel Xeon).", "ωB97X-D3(BJ) saddle search and vibrations, and single points in four functionals, in PySCF, 2 runs (19 atoms): 5,829 to 17,865 s each on 16 vCPUs (AMD EPYC).", "ωB97X-D3(BJ) relaxation of a complex, its vibrations, and single points in four functionals, in PySCF, 2 runs (19 atoms): 3,619 to 3,935 s each on 16 vCPUs (Intel Xeon).", "CCSD(T) in a triple-zeta basis, and MP2 in that and a quadruple-zeta one, in PySCF (15 atoms): 4,199 s on 32 vCPUs (AMD EPYC).", "CCSD(T) in a triple-zeta basis, and MP2 in that and a quadruple-zeta one, in PySCF (4 atoms): 81 s on 4 vCPUs (AMD EPYC).", "CCSD(T) in a triple-zeta basis, and MP2 in that and a quadruple-zeta one, in PySCF (6 atoms): 553 s on 8 vCPUs (AMD EPYC).", "CCSD(T) in a triple-zeta basis, and MP2 in that and a quadruple-zeta one, in PySCF (13 atoms): 1,716 s on 16 vCPUs (Intel Xeon)."]}